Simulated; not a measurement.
{"formula": "Zr3Mn2Ga", "space_group": "P4/mmm", "property": "magnetocrystalline anisotropy and orbital moments", "method": {"name": "r²SCAN with spin–orbit coupling, in the projected form, by second variation, summed by tetrahedra", "program": "dft", "known_error": "On 20 ferromagnetic metals in our tests, given their measured structures and orders, it had the measured easy direction for 16 and the anisotropy constant within a factor of two for 10, but another order can reverse its sign. r²SCAN has no unique form for spins that can tilt. On 60 random magnets with small cells, in the DFT code but with smearing, older PAW data and coarser k-meshes, the spin–orbit part in its multicollinear form, which we trust less, differed from the projected form's by a median of 21%, and had the other sign for 6. In the projected form, second variation came within 10% of self-consistent runs for 56 of the 58 of those that had both."}, "notes": ["These values belong to the calculated collinear order, which may well not be the real one, and another order would have others.", "The anisotropy is for 0 K, and includes the dipolar energy. We haven't tested the orbital moments against measurements.", "An element's sites are numbered as they come in the structure.", "The remaining notes are on the crystal's structure and ground state.", "r²SCAN can give a metal moments that are too large, or that the real one lacks, and can choose the wrong order.", "r²SCAN's large moments on Mn made several metals' volumes over 5% too large in our tests."], "caution": "The crystal's structure or ground state is in some doubt; see the notes after the results.", "structure": {"cell": {"a": 3.081, "c": 11.92}, "sites": [["Zr", "1a", 0, 0, 0], ["Zr", "2g", 0, 0, 0.3355], ["Mn", "2h", 0.5, 0.5, 0.1673], ["Ga", "1d", 0.5, 0.5, 0.5]], "relaxed_in": "r²SCAN", "starting_structure": "a guess, made by putting other elements into a known structure and scaling its cell"}, "values": {"anisotropy_constant_MJ_per_m3": -0.021, "anisotropy_energy_meV_per_magnetic_atom": -0.0075, "easy_plane_at_right_angles_to": "c", "direction_is_clear_of_the_k_point_error": false, "orbital_moments_μB": {"spins along c": {"Zr2": -0.016, "Mn": -0.003}, "spins along a": {"Zr2": -0.01, "Mn": 0.002}}}, "ground_state": {"method": "r²SCAN", "program": "dft", "energy_above_hull_meV_per_atom": 142, "magnetic_order": "antiferromagnetic"}, "notes_on_the_results": {"notes": ["In the calculated order, spins are parallel out to 3.08 Å, and opposed in all of the Mn–Mn pairs at 3.99 Å and in none at 4.36 Å. The real crystal's pattern can be another.", "Spin–orbit coupling is added to the collinear state by second variation. In r²SCAN the spin moments within atomic spheres are Zr2 ±0.38, Mn ±3.67 μB. The magnetic atoms are taken to be those of Mn.", "The spins come out lying in the plane at right angles to c. Along c they cost 0.0075 meV per magnetic atom more, so K = −0.0213 MJ/m³, to within about 0.0345 from the k-points and how they are summed. K is too near its error, so which direction is easier isn't settled.", "In meV per magnetic atom, the energy along a less that along c is made of +0.159 from spin–orbit coupling in second variation with smearing, −0.024 from removing the smearing and −0.142 from the dipolar fields between the atoms (without a sample's shape). Half the change in each element's spin–orbit energy is Zr +0.145, Mn +0.010, Ga +0.002. That splits what two elements cause together equally between them, and would add up to the first part if second order were exact.", "Orbital moments are means over a site's atoms, projected on orthogonalised (Löwdin) atomic orbitals, in second variation, and positive where parallel to the atom's spin.", "The dipolar part is summed over the spin density of the run without spin–orbit coupling. It leaves out each atom's field on itself, taking an atom to be all the points that lie nearest to it. With touching spheres as the atoms, it would be −0.143 meV per magnetic atom, in place of −0.142.", "In its projected form, r²SCAN sees the spin density only along the direction that is being tested, so a tilt of the spins away from that direction has no exchange field.", "The finest k-mesh has 11,664 points. The directions' energies are summed on it by tetrahedra, which have no smearing but converge more slowly with the k-mesh. The density, the spin and orbital moments and the elements' shares have a Gaussian smearing of 0.1 eV. The PAW data and the cutoff, of 528 eV, are the defaults of the DFT code.", "The remaining notes are on the crystal's structure and ground state.", "The crystal's relaxation moved far from the starting structure."]}, "run_times": {"this_property": ["r²SCAN single point (6 atoms, 432 k-points, spin-polarised): 54 s on 4 vCPUs (Intel Xeon).", "NumPy and SciPy, dipolar sum over the spin density: 6 s on 4 vCPUs (Intel Xeon).", "r²SCAN single point with force-theorem magnetic anisotropy, continued from the converged state, 2 runs (6 atoms, 432 k-points, spin-polarised): 6.2 min (3,456-point k-mesh for the non-self-consistent bands) and 17 min (11,664-point k-mesh for the non-self-consistent bands) on 4 vCPUs (Intel Xeon).", "Together these used 97 vCPU-minutes."]}}